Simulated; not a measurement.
{"formula": "BaRh2O4", "space_group": "Pmmn", "property": "effective masses", "method": {"name": "r²SCAN without spin–orbit coupling or phonons, as the bare bands' conductivity masses, averaged over each edge's carriers at 300 K", "program": "The DFT code and BoltzTraP2 26.3.1"}, "notes": ["A carrier's mass is the harmonic mean over directions.", "The distance to the next band is the least at one k-point, among the states within 0.1 eV of the edge.", "Coordinates of k are in the reciprocal axes of the conventional cell.", "The remaining notes are on the crystal's structure and ground state.", "In our tests on compounds of Rh, Ir, Pd, Pt or Au with oxygen or a halogen, the gap in r²SCAN was typically 30 to 50% narrower than HSE06's, which may itself be too wide."], "caution": "Some of these results are doubtful; see the notes after them.", "values": {"electron_mass_mₑ": 1.3, "electron_masses_by_direction_mₑ": {"along b": 1.2, "along c": 1.2, "along a": 1.5}, "electron_density_of_states_mass_mₑ": 1.3, "effective_density_of_conduction_states_at_300_K_per_cm3": 3.6e+19, "conduction_bottom_at": "zone-boundary point k = (0, 0, 0.5)", "distance_to_the_next_conduction_band_eV": 0.07, "hole_mass_mₑ": 7.4, "hole_masses_by_direction_mₑ": {"along b": 6.2, "along a": 6.7, "along c": 10}, "hole_density_of_states_mass_mₑ": 14, "effective_density_of_valence_states_at_300_K_per_cm3": 1.3e+21, "valence_top_at": "Γ", "distance_to_the_next_valence_band_eV": 0.0}, "structure": {"origin_choice": 2, "cell": {"a": 6.231, "b": 11.932, "c": 5.406}, "sites": [["Ba", "2a", 0.25, 0.25, 0.1357], ["Ba", "2b", 0.25, 0.75, 0.455], ["Rh", "4c", 0, 0, 0], ["Rh", "4e", 0.25, 0.0036, 0.4997], ["O", "4e", 0.25, 0.0855, 0.8304], ["O", "4e", 0.25, 0.5813, 0.1652], ["O", "8g", 0.0036, 0.5866, 0.6661]], "relaxed_in": "r²SCAN", "starting_structure": "a guess, made by putting other elements into another crystal's structure, and relaxing or resizing it with learned potentials"}, "ground_state": {"method": "r²SCAN", "program": "dft", "energy_above_hull_meV_per_atom": 1, "magnetic_order": "none"}, "notes_on_the_results": {"notes": ["HSE06 puts the valence top near k = (0.33, 0, 0), so the holes' masses may differ from these.", "The gap of these bands, 1.76 eV, is well under HSE06's with spin–orbit coupling, 3.19, but HSE06 can overstate the gaps of such compounds, so either may be the nearer."], "on_the_method": {"known_error": "We have no test on bands as narrow as its holes', whose masses depend strongly on the functional, and whose real carriers often hop as small polarons."}}, "run_times": {"this_property": ["r²SCAN single point with band energies, 6 runs (28 atoms, 24 k-points): from 11 s (bands at 36 k-points) to 47 s (bands at 320 k-points) on 16 vCPUs (AMD EPYC), summing to 2.9 min.", "r²SCAN single point with band energies (28 atoms, 24 k-points, bands at 1 k-point): 16 s on 4 vCPUs (AMD EPYC).", "BoltzTraP2, band interpolation and Boltzmann transport (28 atoms, 16 bands, 495 irreducible k-points): 14 s on 4 vCPUs (AMD EPYC).", "Together these used 48 vCPU-minutes."]}}